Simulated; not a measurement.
{"formula": "CaMg13", "space_group": "Fm-3c", "property": "Bader charges", "method": {"name": "r²SCAN, with Bader's analysis of the density", "program": "our DFT code", "known_error": "In our tests on over 100 crystals, our DFT code's and VASP's mean charges of an element differed by 0.01 e in the median, and by about 0.3 e at most, in perchlorates, where our DFT code's match a calculation with all the electrons."}, "notes": ["A Bader charge is not an oxidation state: in a salt it's usually smaller, and in an alloy it also counts how the atoms share the space.", "Our own script averages the atoms' charges, and gives any maximum of the density on a bond between two like atoms of a non-metal or metalloid to those atoms.", "Electrons between the atoms, as in an electride, count as an atom's unless the density has a maximum there."], "caution": "Some of these results are doubtful; see the notes after them.", "values": {"mean_charges_e": {"Ca": 1.41, "Mg": null}, "mean_basin_volumes_Å3": {"Ca": 20.9, "Mg": 22.0}, "electrons_outside_the_atoms_per_formula_unit": null}, "structure": {"cell": {"a": 14.145}, "sites": [["Ca", "8a", 0.25, 0.25, 0.25], ["Mg", "8b", 0, 0, 0], ["Mg", "96i", 0, 0.1176, 0.1795]], "relaxed_in": "r²SCAN", "starting_structure": "a guess, made by putting other elements into another crystal's structure, and relaxing or resizing it with learned potentials"}, "ground_state": {"method": "r²SCAN", "program": "our DFT code", "energy_above_hull_meV_per_atom": 57, "magnetic_order": "none"}, "notes_on_the_results": {"notes": ["The density has maxima away from the nuclei, whose 4.02 electrons per formula unit belong to no atom.", "Some are so faint that a small change of the density could remove them. Mg has +0.20 e with them and about −0.11 without, so its charge is not settled.", "The basins leave out 13% of the cell, where the density is under 0.001 electrons per bohr³ or belongs to no atom."]}, "run_times": {"this_property": ["Our DFT code, r²SCAN single point with Bader charges (28 atoms, 5×5×5 k-mesh): 25 s on 16 vCPUs (AMD EPYC)."]}}